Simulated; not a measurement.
{"material": "P-4m2 AlGaAs₂(100) [zincblende (110)] on P2₁/c Pb₂O₃(100)", "family": "junctions of semiconductors and insulators", "design": {"substrate": "Pb2O3", "film": "AlGaAs2", "fit": 1}, "method": "One abrupt interface between two stoichiometric slabs in vacuum, at 0 K, with the film strained to the substrate. Indices are on the axes of each space group's standard setting. Each crystal was relaxed beforehand in r²SCAN+rVV10 in VASP. The learned potential PET-MAD ranked its faces and endings, and with D3 chose the arrangement, and but for magnetic metals and some other magnets set the film's thinning and inner displacements and each slab's far face, which DFT holds as they are. r²SCAN+rVV10 in our DFT code (PAW, 480 eV, dipole correction) relaxed up to 6 Å on each side of the interface, and the same atoms of each slab alone, for up to three pairs of endings. The values are those of the pair with the highest work of separation less the cost of its two cuts, which is the potential's less what the bare slabs gain in DFT. Band edges are those of the unstrained bulk crystals in HSE06, plus any spin–orbit shift from r²SCAN in VASP, lined up by the atoms' potentials in each slab's middle, and followed to the interface along any field there.", "check_against_measurements": {"summary": "The valence offsets were compared with published measurements on 103 pairs, whatever face was measured, and the conduction offsets on 40, many of them derived from measured gaps. They were 0.91 and 0.93 eV off (root mean square). Half of the valence offsets were within 0.38 eV, but 19 missed by over 1 eV, and the worst by 3.9 eV. Sorted afterwards, those with a face that is said to be made neutral by a partly filled plane, or with a warning of a field, did no better than predicting no change, and those with a gap of over 6 eV were about 1.2 eV off. The work and the dipole are unchecked. About a fifth of the library was added after this comparison: most of its magnets, ordered alloys and semimetals, every crystal of over 24 atoms, and those with Pr, Nd or a noble gas.", "properties": {"valence offset": {"bar": "missed, with a mean error in a change of 0.92 eV, against a bar of 0.35 and 1.76 for predicting no change", "least_change_taken_as_resolved": "0.95 eV"}, "conduction offset": {"bar": "missed, with a mean error in a change of 0.70 eV, against a bar of 0.35 and 1.42 for predicting no change", "least_change_taken_as_resolved": "0.95 eV"}}}, "warnings": ["Under this face, AlGaAs₂'s ordered cell has planes with unlike shares of Ga and Al, where a random alloy's are alike. So its bare levels and the values belong to this ordering and ending, and needn't be the alloy's.", "AlGaAs₂ is a small ordered cell, which stands for a crystal whose mixed atoms are usually disordered. Its gap and band edges may differ from a random one's by a few tenths of an eV.", "Nothing tests how far the two crystals would react in time, or whether this interface could be grown. Other faces, endings or oxygen contents can give very different values."], "substrate": {"formula": "Pb2O3", "space_group": "P2_1/c", "lattice_lengths_A": [7.562, 5.659, 7.824], "face": "(100)", "cells_in_the_ending": 1, "outer_planes_before_relaxing": "Pb₂O₂, O₂ at 1.4 Å, Pb₂O₂ at 2.2 Å", "on_the_relaxed_bare_face": "each element's outermost atom lies at a depth of 0.0 Å for Pb and 0.1 Å for O", "hse06_gap_eV": 1.99, "r2scan_rvv10_gap_without_spin_orbit_coupling_eV": 1.41, "spin_orbit_coupling_included": true, "bare_ionisation_energy_eV": 6.09, "bare_electron_affinity_eV": 4.1}, "film": {"formula": "AlGaAs2", "space_group": "P-4m2", "lattice_lengths_A": [3.996, 3.996, 5.672], "face": "(100)", "cells_in_the_ending": 1, "outer_planes_before_relaxing": "AlAs, GaAs at 2.0 Å", "on_the_relaxed_bare_face": "each element's outermost atom lies at a depth of 0.0 Å for As, 0.7 Å for Al and 2.2 Å for Ga", "note": "The lattice lengths are the unstrained crystal's, and the bare levels the strained film's.", "hse06_gap_eV": 1.75, "r2scan_rvv10_gap_without_spin_orbit_coupling_eV": 1.46, "spin_orbit_coupling_included": true, "bare_ionisation_energy_eV": 5.37, "bare_electron_affinity_eV": 3.62}, "fit": "2 cells of AlGaAs₂(100) on 1 of Pb₂O₃(100), with [001] along [010], in 44.3 Å² and 128 atoms; the film is strained by −0.2% and −2.1% in the plane and +0.6% along its normal", "values": {"valence_offset_eV": 1.63, "conduction_offset_eV": 1.39, "work_of_separation_J_per_m2": 1.4, "shortest_distance_across_A": 1.76, "interface_dipole_eV": 0.91, "alignment": "staggered (type II), with the lower conduction edge in Pb₂O₃ and the higher valence edge in AlGaAs₂"}, "standard_errors": {}, "definitions": {"valence_offset_eV": "The film's valence edge less the substrate's.", "conduction_offset_eV": "The film's conduction edge less the substrate's.", "work_of_separation_J_per_m2": "The energy to part the interface into two relaxed slabs, with the film still strained.", "shortest_distance_across_A": "The shortest distance between an atom of the substrate and one of the film.", "interface_dipole_eV": "How far joining raises the film's levels against the substrate's, from where a common vacuum level puts them."}, "search": ["the learned potential PET-MAD, with D3's dispersion, relaxed 32 placings of 2 pairs of endings, and has a work of separation of 1.53 J/m² for this one", "Pb₂O₃ ends, before relaxing and in one cell of its face, in Pb₂O₂, O₂ at 1.4 Å, Pb₂O₂ at 2.2 Å", "AlGaAs₂ ends, before relaxing and in one cell of its face, in AlAs, GaAs at 2.0 Å", "AlGaAs₂'s indices are on its ordered cell's axes, and its (100) is the (110) face of its parent zincblende"], "other_endings": ["in the same DFT with AlGaAs₂ ending in GaAs, AlAs at 2.0 Å, which ranks 0.65 J/m² behind: valence offset +1.62 eV, conduction offset +1.38 eV, dipole +1.01 eV and work of separation 0.74 J/m², with a bare ionisation energy of 5.48 eV for AlGaAs₂ and Ga–O nearest across (its joined cell's furthest atom, of O, moved 0.52 Å)"], "bonding": "shortest distance across 1.76 Å (Al–O, the film's atom first); contacts within 1.17 times their covalent radii and 0.7 Å of both atoms' shortest: Al–O 4.5 per nm² at 1.76 Å, As–Pb 4.5 per nm² at 2.88–2.90 Å", "structure": {"cell_A": [[5.659, 0.0, 0.0], [0.0, 7.824, 0.0], [0.0, 0.0, 64.0]], "symbols": "Pb Pb O O O O Pb Pb O O O O Pb Pb O O O O Pb Pb Pb Pb O O O O Pb Pb O O O O Pb Pb O O O O Pb Pb Pb Pb O O O O Pb Pb O O O O Pb Pb O O O O Pb Pb Pb Pb O O O O Pb Pb O O O O Pb Pb O O O O Pb Pb Ga As Al As Ga As Al As Ga As Al As Ga As Al As Ga As Al As Ga As Al As Ga As Al As Ga As Al As Ga As Al As Ga As Al As Ga As Al As Ga As Al As", "substrate_atoms": 80, "positions_from_the_learned_potential_A": [[4.27, 6.91, 6.79], [4.22, 3.0, 6.8], [2.29, 7.8, 6.91], [0.54, 3.89, 6.91], [5.07, 1.15, 8.01], [3.42, 5.06, 8.01], [1.41, 4.34, 8.69], [1.42, 0.43, 8.69], [2.55, 2.39, 8.85], [0.28, 6.3, 8.86], [3.2, 7.55, 9.93], [5.29, 3.63, 9.94], [4.22, 5.57, 10.03], [4.27, 1.66, 10.03], [0.56, 0.9, 10.64], [2.26, 4.81, 10.64], [3.55, 2.05, 11.97], [4.94, 5.96, 11.97], [1.36, 2.69, 12.1], [1.47, 6.61, 12.1], [4.3, 4.28, 13.65], [4.19, 0.37, 13.65], [2.11, 4.93, 13.78], [0.72, 1.01, 13.78], [5.14, 6.1, 15.02], [3.35, 2.19, 15.02], [1.44, 1.35, 15.73], [1.39, 5.27, 15.73], [2.45, 7.21, 15.89], [0.38, 3.3, 15.89], [3.21, 4.62, 16.82], [5.28, 0.71, 16.82], [4.22, 2.66, 16.97], [4.27, 6.57, 16.97], [0.52, 5.74, 17.69], [2.31, 1.83, 17.69], [3.55, 6.91, 18.93], [4.94, 3.0, 18.93], [1.36, 7.56, 19.06], [1.47, 3.65, 19.06], [4.3, 1.32, 20.61], [4.19, 5.23, 20.61], [2.11, 1.97, 20.74], [0.72, 5.88, 20.74], [5.14, 3.14, 21.98], [3.35, 7.05, 21.98], [1.44, 6.22, 22.69], [1.39, 2.31, 22.69], [2.45, 4.26, 22.85], [0.38, 0.34, 22.85], [3.21, 1.66, 23.78], [5.28, 5.58, 23.78], [4.22, 7.52, 23.93], [4.27, 3.61, 23.93], [0.52, 2.78, 24.65], [2.31, 6.69, 24.65], [3.55, 3.95, 25.89], [4.94, 0.04, 25.89], [1.36, 4.6, 26.02], [1.47, 0.69, 26.02], [4.3, 6.18, 27.57], [4.19, 2.27, 27.57], [2.11, 6.83, 27.69], [0.72, 2.92, 27.69], [5.15, 0.18, 29.0], [3.35, 4.09, 29.01], [1.44, 3.27, 29.62], [1.4, 7.17, 29.65], [2.44, 1.27, 30.01], [0.38, 5.2, 29.99], [3.18, 6.51, 30.91], [5.33, 2.63, 30.85], [4.19, 4.53, 31.01], [4.3, 0.63, 30.98], [0.5, 7.56, 31.62], [2.31, 3.65, 31.6], [3.89, 1.31, 33.0], [4.73, 5.02, 33.17], [1.41, 1.88, 32.8], [1.3, 5.72, 32.8], [0.68, 3.24, 56.49], [5.15, 1.28, 57.21], [3.95, 1.28, 55.06], [2.51, 3.24, 54.92], [1.09, 3.23, 52.92], [5.29, 1.28, 52.97], [3.94, 1.28, 50.94], [2.51, 3.24, 50.94], [1.11, 3.22, 48.93], [5.32, 1.26, 48.93], [3.94, 1.28, 46.92], [2.51, 3.24, 46.92], [1.11, 3.22, 44.91], [5.32, 1.26, 44.91], [3.94, 1.28, 42.9], [2.51, 3.24, 42.9], [1.11, 3.22, 40.89], [5.32, 1.26, 40.89], [3.97, 1.26, 38.81], [2.53, 3.21, 38.94], [1.11, 3.23, 36.97], [5.35, 1.26, 36.77], [3.83, 1.29, 34.76], [2.52, 3.3, 35.08], [0.68, 7.15, 56.49], [5.15, 5.2, 57.21], [3.95, 5.19, 55.06], [2.51, 7.15, 54.92], [1.09, 7.15, 52.92], [5.29, 5.19, 52.97], [3.94, 5.19, 50.94], [2.51, 7.15, 50.94], [1.11, 7.13, 48.93], [5.32, 5.17, 48.93], [3.94, 5.19, 46.92], [2.51, 7.15, 46.92], [1.11, 7.13, 44.91], [5.32, 5.17, 44.91], [3.94, 5.19, 42.9], [2.51, 7.15, 42.9], [1.11, 7.13, 40.89], [5.32, 5.17, 40.89], [3.94, 5.18, 38.85], [2.52, 7.14, 38.93], [1.13, 7.11, 36.94], [5.34, 5.18, 36.85], [3.99, 5.15, 34.76], [2.55, 7.12, 35.03]], "relaxed_positions_A": [[4.27, 6.91, 6.79], [4.22, 3.0, 6.8], [2.29, 7.8, 6.91], [0.54, 3.89, 6.91], [5.07, 1.15, 8.01], [3.42, 5.06, 8.01], [1.41, 4.34, 8.69], [1.42, 0.43, 8.69], [2.55, 2.39, 8.85], [0.28, 6.3, 8.86], [3.2, 7.55, 9.93], [5.29, 3.63, 9.94], [4.22, 5.57, 10.03], [4.27, 1.66, 10.03], [0.56, 0.9, 10.64], [2.26, 4.81, 10.64], [3.55, 2.05, 11.97], [4.94, 5.96, 11.97], [1.36, 2.69, 12.1], [1.47, 6.61, 12.1], [4.3, 4.28, 13.65], [4.19, 0.37, 13.65], [2.11, 4.93, 13.78], [0.72, 1.01, 13.78], [5.14, 6.1, 15.02], [3.35, 2.19, 15.02], [1.44, 1.35, 15.73], [1.39, 5.27, 15.73], [2.45, 7.21, 15.89], [0.38, 3.3, 15.89], [3.21, 4.62, 16.82], [5.28, 0.71, 16.82], [4.22, 2.66, 16.97], [4.27, 6.57, 16.97], [0.52, 5.74, 17.69], [2.31, 1.83, 17.69], [3.55, 6.91, 18.93], [4.94, 3.0, 18.93], [1.36, 7.56, 19.06], [1.47, 3.65, 19.06], [4.3, 1.32, 20.61], [4.19, 5.23, 20.61], [2.11, 1.97, 20.74], [0.72, 5.88, 20.74], [5.14, 3.14, 21.98], [3.35, 7.05, 21.98], [1.44, 6.22, 22.69], [1.39, 2.31, 22.69], [2.45, 4.26, 22.85], [0.38, 0.34, 22.85], [3.21, 1.66, 23.78], [5.28, 5.58, 23.78], [4.22, 7.52, 23.93], [4.27, 3.61, 23.93], [0.52, 2.78, 24.65], [2.31, 6.69, 24.65], [3.55, 3.95, 25.89], [4.94, 0.04, 25.89], [1.36, 4.6, 26.02], [1.47, 0.69, 26.02], [4.3, 6.18, 27.57], [4.19, 2.27, 27.57], [2.11, 6.83, 27.69], [0.72, 2.92, 27.69], [5.14, 0.16, 28.97], [3.36, 4.07, 28.97], [1.45, 3.27, 29.63], [1.4, 7.16, 29.65], [2.43, 1.27, 29.98], [0.38, 5.19, 29.89], [3.17, 6.51, 30.9], [5.34, 2.62, 30.82], [4.22, 4.54, 31.02], [4.3, 0.63, 30.99], [0.48, 7.5, 31.6], [2.3, 3.67, 31.59], [3.95, 1.4, 32.99], [4.74, 5.06, 33.18], [1.43, 1.86, 32.81], [1.31, 5.69, 32.85], [0.66, 3.26, 56.51], [5.14, 1.31, 57.22], [3.93, 1.31, 55.08], [2.49, 3.26, 54.94], [1.07, 3.26, 52.94], [5.27, 1.3, 52.99], [3.92, 1.3, 50.96], [2.49, 3.26, 50.96], [1.09, 3.24, 48.95], [5.3, 1.28, 48.95], [3.92, 1.3, 46.94], [2.49, 3.26, 46.94], [1.09, 3.24, 44.93], [5.3, 1.28, 44.93], [3.92, 1.3, 42.92], [2.49, 3.26, 42.92], [1.09, 3.24, 40.91], [5.3, 1.28, 40.91], [3.95, 1.29, 38.84], [2.51, 3.24, 38.95], [1.09, 3.26, 36.99], [5.32, 1.29, 36.77], [3.82, 1.35, 34.74], [2.45, 3.35, 35.04], [0.66, 7.18, 56.51], [5.14, 5.22, 57.22], [3.93, 5.22, 55.08], [2.49, 7.17, 54.94], [1.07, 7.17, 52.94], [5.27, 5.21, 52.99], [3.92, 5.22, 50.96], [2.49, 7.17, 50.96], [1.09, 7.16, 48.95], [5.3, 5.2, 48.95], [3.92, 5.22, 46.94], [2.49, 7.17, 46.94], [1.09, 7.16, 44.93], [5.3, 5.2, 44.93], [3.92, 5.22, 42.92], [2.49, 7.17, 42.92], [1.09, 7.16, 40.91], [5.3, 5.2, 40.91], [3.92, 5.21, 38.88], [2.49, 7.17, 38.93], [1.1, 7.14, 36.94], [5.31, 5.2, 36.86], [3.99, 5.18, 34.77], [2.55, 7.16, 35.02]], "largest_force_eV_per_A": 0.022}, "run_times": ["structure search with the learned potential PET-MAD and D3 (128 atoms): 240 s on 16 vCPUs (AMD EPYC).", "r²SCAN+rVV10 potentials and edges of a bulk crystal in our DFT code, 2 runs (4 to 20 atoms): 7 to 25 s each on 16 vCPUs (Intel Xeon).", "HSE06 band edges of a bulk crystal in our DFT code (20 atoms): 13 s on 60 vCPUs (AMD EPYC).", "HSE06 band edges of a bulk crystal in our DFT code (4 atoms): 9 s on 16 vCPUs (AMD EPYC).", "r²SCAN+rVV10 relaxation of a slab in our DFT code, 5 runs (48 to 128 atoms): 36 to 419 s each on 16 vCPUs (AMD EPYC).", "r²SCAN+rVV10 single point of a slab in our DFT code, 5 runs (48 to 128 atoms): 65 to 356 s each on 16 vCPUs (AMD EPYC, Intel Xeon)."]}